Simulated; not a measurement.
{"property": "how strain changes a hop's barrier", "host": "monoclinic ZrO2", "formula": "ZrO2", "defect": "an interstitial Zn", "symbol": "Zn_i", "method": "Plane-wave PAW DFT, in a supercell of 144 sites with one k-point away from Γ, Gaussian smearing of 0.01 eV and no symmetry, at 0 K and without vibrations, dispersion or spin–orbit coupling. The starts are the lowest form and the highest saddle of the lowest path for long-range travel that a search with elastic bands had found in r²SCAN, without strain and with an older build. r²SCAN relaxed the atoms to 0.005 eV/Å without strain, and to 0.01 at each strain of the series. The saddle, to twice those forces, came from a minimum-mode search that tested its curvature and order once but not its ends, and was mostly followed by relaxations across that mode and our own Newton steps along it. HSE06 and PBEsol each moved the atoms again, without strain. Each method has its own lattice and elastic constants, and its cutoff's middle is 570 eV in r²SCAN, 510 eV in HSE06 and 510 eV in PBEsol. Each relaxed cell was searched for lower electronic states. A strained one starts from the unstrained structure and magnetic order, so another form may come lower under strain. Dipoles come from the stress less the perfect supercell's, averaged over the defect's own symmetry.", "no_result": "In this supercell r²SCAN's search didn't end on that hop's saddle, above its lowest form.", "run_times": ["r²SCAN relaxation and search for lower states of the perfect supercell, in the DFT code (144 atoms): 147 s on 8 vCPUs (AMD EPYC).", "r²SCAN relaxation and search for lower states, in the DFT code (145 atoms): 509 s on 8 vCPUs (Intel Xeon).", "r²SCAN relaxations and searches for lower states under strain of the perfect supercell, in the DFT code, 3 runs (144 atoms): 333 to 593 s each on 8 vCPUs (AMD EPYC).", "r²SCAN relaxations and searches for lower states under strain, in the DFT code (145 atoms): 3,683 s on 8 vCPUs (Intel Xeon).", "r²SCAN saddle search and search for lower states, in the DFT code (145 atoms): 6,160 s on 8 vCPUs (Intel Xeon).", "r²SCAN saddle searches and searches for lower states under strain, in the DFT code (145 atoms): 21,405 s on 8 vCPUs (Intel Xeon).", "HSE06 relaxation and search for lower states of the perfect supercell, in the DFT code (144 atoms): 37 s on one H200.", "HSE06 relaxation and search for lower states, in the DFT code (145 atoms): 41 s on one H100.", "HSE06 saddle search and search for lower states, in the DFT code (145 atoms): 426 s on one H100.", "PBEsol relaxation and search for lower states of the perfect supercell, in the DFT code (144 atoms): 89 s on 8 vCPUs (AMD EPYC).", "PBEsol relaxation and search for lower states, in the DFT code (145 atoms): 127 s on 8 vCPUs (AMD EPYC 9755).", "PBEsol saddle search and search for lower states, in the DFT code (145 atoms): 3,046 s on 8 vCPUs (AMD EPYC 9755)."]}